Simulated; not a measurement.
{"series": "A free film of a compound in the phase monoclinic (P2₁/c) with (011) faces, 8 layers of cations thick, at its crystal's own lattice, with 3 × (HCl taken up) on each face of the cell", "what_changes": "the compound", "about": "These values are gathered from the members' own records, and the series may have further members that aren't given here. A pair of members is compared in the methods that have both. The methods disagree on it if two put it in opposite orders, each by more than any stated margin, and it's otherwise too close to tell if one is within that margin. Signs are counted likewise. A percentage is null where the mean size is within the margin. Agreement between methods doesn't show that they're right.", "quantities": [{"quantity": "the mean surface energy of its two faces, against free HCl at 0 K, in J/m²", "methods_and_checks": ["Single points, in VASP unless another code is named, on r²SCAN+rVV10 structures that the learned potential PET-MAD searched, at 0 K with static nuclei. One-shot HSE06 is HSE06's energy and levels on r²SCAN+rVV10's orbitals, without self-consistency. It hasn't been checked against measurements. A search with twice the effort, from another seed, found a lower form, by over 0.02 J/m², in 3 of 34 films with an ending or moved ions that keep their phase. The largest gain was 0.09 J/m², or 8% of their mean surface energy. The records give the forms so found, but a film with no such start may have missed as much."], "members": [{"member": "HfO2", "note": "Some of its molecules are on no cation, and its levels depend on how those are turned, so they aren't compared.", "r²SCAN+rVV10": -0.22, "r²SCAN": -0.232, "PBEsol": -0.252, "LDA": -0.463, "one-shot HSE06": -0.194}, {"member": "ZrO2", "r²SCAN+rVV10": -0.326, "r²SCAN": -0.297, "PBEsol": -0.341, "LDA": -0.597, "one-shot HSE06": -0.22}, {"member": "Hf0.5Zr0.5O2", "note": "Some of its molecules are on no cation, and its levels depend on how those are turned, so they aren't compared.", "r²SCAN+rVV10": -0.265, "r²SCAN": -0.255, "PBEsol": -0.29, "LDA": -0.526, "one-shot HSE06": -0.2}], "agreement": {"margin": 0.02, "all methods": {"on_each_member's_sign": {"agree": 3, "disagree": 0}, "on_each_pair's_order": {"agree": 1, "disagree": 0, "too_close_to_tell": 2}}, "r²SCAN against r²SCAN+rVV10": {"on_each_member's_sign": {"agree": 3, "disagree": 0}, "on_each_pair's_order": {"agree": 3, "disagree": 0}, "mean_difference": 0.009, "mean_absolute_difference_as_percent_of_the_mean_size": 6.3, "mean_absolute_difference_in_changes_between_members_as_percent_of_their_mean_size": 38.7}, "PBEsol against r²SCAN+rVV10": {"on_each_member's_sign": {"agree": 3, "disagree": 0}, "on_each_pair's_order": {"agree": 3, "disagree": 0}, "mean_difference": -0.024, "mean_absolute_difference_as_percent_of_the_mean_size": 8.9, "mean_absolute_difference_in_changes_between_members_as_percent_of_their_mean_size": 16.0}, "LDA against r²SCAN+rVV10": {"on_each_member's_sign": {"agree": 3, "disagree": 0}, "on_each_pair's_order": {"agree": 3, "disagree": 0}, "mean_difference": -0.258, "mean_absolute_difference_as_percent_of_the_mean_size": 95.6, "mean_absolute_difference_in_changes_between_members_as_percent_of_their_mean_size": 26.4}, "one-shot HSE06 against r²SCAN+rVV10": {"on_each_member's_sign": {"agree": 3, "disagree": 0}, "on_each_pair's_order": {"agree": 1, "disagree": 0, "too_close_to_tell": 2}, "mean_difference": 0.0657, "mean_absolute_difference_as_percent_of_the_mean_size": 24.3, "mean_absolute_difference_in_changes_between_members_as_percent_of_their_mean_size": 75.5}}}, {"quantity": "the film's energy over the compound's usual crystal, against free HCl at 0 K, in meV per cation", "methods_and_checks": ["Single points, in VASP unless another code is named, on r²SCAN+rVV10 structures that the learned potential PET-MAD searched, at 0 K with static nuclei. One-shot HSE06 is HSE06's energy and levels on r²SCAN+rVV10's orbitals, without self-consistency. It hasn't been checked against measurements. A search with twice the effort, from another seed, found a lower form, by over 0.02 J/m², in 3 of 34 films with an ending or moved ions that keep their phase. The largest gain was 0.09 J/m², or 8% of their mean surface energy. The records give the forms so found, but a film with no such start may have missed as much."], "members": [{"member": "HfO2", "note": "Some of its molecules are on no cation, and its levels depend on how those are turned, so they aren't compared.", "r²SCAN+rVV10": -63.9, "r²SCAN": -67.5, "PBEsol": -73.4, "LDA": -134.6, "one-shot HSE06": -56.4}, {"member": "ZrO2", "r²SCAN+rVV10": -96.6, "r²SCAN": -87.9, "PBEsol": -100.8, "LDA": -176.8, "one-shot HSE06": -65.1}, {"member": "Hf0.5Zr0.5O2", "note": "Some of its molecules are on no cation, and its levels depend on how those are turned, so they aren't compared.", "r²SCAN+rVV10": -77.7, "r²SCAN": -74.9, "PBEsol": -85.0, "LDA": -154.1, "one-shot HSE06": -58.6}], "agreement": {"margin": 3.0, "all methods": {"on_each_member's_sign": {"agree": 3, "disagree": 0}, "on_each_pair's_order": {"agree": 2, "disagree": 0, "too_close_to_tell": 1}}, "r²SCAN against r²SCAN+rVV10": {"on_each_member's_sign": {"agree": 3, "disagree": 0}, "on_each_pair's_order": {"agree": 3, "disagree": 0}, "mean_difference": 2.63, "mean_absolute_difference_as_percent_of_the_mean_size": 6.3, "mean_absolute_difference_in_changes_between_members_as_percent_of_their_mean_size": 37.6}, "PBEsol against r²SCAN+rVV10": {"on_each_member's_sign": {"agree": 3, "disagree": 0}, "on_each_pair's_order": {"agree": 3, "disagree": 0}, "mean_difference": -7.0, "mean_absolute_difference_as_percent_of_the_mean_size": 8.8, "mean_absolute_difference_in_changes_between_members_as_percent_of_their_mean_size": 16.2}, "LDA against r²SCAN+rVV10": {"on_each_member's_sign": {"agree": 3, "disagree": 0}, "on_each_pair's_order": {"agree": 3, "disagree": 0}, "mean_difference": -75.8, "mean_absolute_difference_as_percent_of_the_mean_size": 95.4, "mean_absolute_difference_in_changes_between_members_as_percent_of_their_mean_size": 29.1}, "one-shot HSE06 against r²SCAN+rVV10": {"on_each_member's_sign": {"agree": 3, "disagree": 0}, "on_each_pair's_order": {"agree": 2, "disagree": 0, "too_close_to_tell": 1}, "mean_difference": 19.4, "mean_absolute_difference_as_percent_of_the_mean_size": 24.4, "mean_absolute_difference_in_changes_between_members_as_percent_of_their_mean_size": 73.4}}}, {"quantity": "the energy of the change from the bare film, against free HCl at 0 K, in eV for each (HCl taken up)", "methods_and_checks": ["Single points, in VASP unless another code is named, on r²SCAN+rVV10 structures that the learned potential PET-MAD searched, at 0 K with static nuclei. One-shot HSE06 is HSE06's energy and levels on r²SCAN+rVV10's orbitals, without self-consistency. It hasn't been checked against measurements. A search with twice the effort, from another seed, found a lower form, by over 0.02 J/m², in 3 of 34 films with an ending or moved ions that keep their phase. The largest gain was 0.09 J/m², or 8% of their mean surface energy. The records give the forms so found, but a film with no such start may have missed as much."], "members": [{"member": "HfO2", "note": "Some of its molecules are on no cation, and its levels depend on how those are turned, so they aren't compared.", "r²SCAN+rVV10": -1.709, "r²SCAN": -1.538, "PBEsol": -1.463, "LDA": -1.78, "one-shot HSE06": -1.402}, {"member": "ZrO2", "r²SCAN+rVV10": -1.679, "r²SCAN": -1.489, "PBEsol": -1.445, "LDA": -1.805, "one-shot HSE06": -1.347}, {"member": "Hf0.5Zr0.5O2", "note": "Some of its molecules are on no cation, and its levels depend on how those are turned, so they aren't compared.", "r²SCAN+rVV10": -1.684, "r²SCAN": -1.503, "PBEsol": -1.446, "LDA": -1.785, "one-shot HSE06": -1.366}], "agreement": {"margin": 0.03, "all methods": {"on_each_member's_sign": {"agree": 3, "disagree": 0}, "on_each_pair's_order": {"agree": 0, "disagree": 0, "too_close_to_tell": 3}}, "r²SCAN against r²SCAN+rVV10": {"on_each_member's_sign": {"agree": 3, "disagree": 0}, "on_each_pair's_order": {"agree": 0, "disagree": 0, "too_close_to_tell": 3}, "mean_difference": 0.181, "mean_absolute_difference_as_percent_of_the_mean_size": 10.7, "mean_absolute_difference_in_changes_between_members_as_percent_of_their_mean_size": null}, "PBEsol against r²SCAN+rVV10": {"on_each_member's_sign": {"agree": 3, "disagree": 0}, "on_each_pair's_order": {"agree": 0, "disagree": 0, "too_close_to_tell": 3}, "mean_difference": 0.239, "mean_absolute_difference_as_percent_of_the_mean_size": 14.2, "mean_absolute_difference_in_changes_between_members_as_percent_of_their_mean_size": null}, "LDA against r²SCAN+rVV10": {"on_each_member's_sign": {"agree": 3, "disagree": 0}, "on_each_pair's_order": {"agree": 0, "disagree": 0, "too_close_to_tell": 3}, "mean_difference": -0.0993, "mean_absolute_difference_as_percent_of_the_mean_size": 5.9, "mean_absolute_difference_in_changes_between_members_as_percent_of_their_mean_size": null}, "one-shot HSE06 against r²SCAN+rVV10": {"on_each_member's_sign": {"agree": 3, "disagree": 0}, "on_each_pair's_order": {"agree": 0, "disagree": 0, "too_close_to_tell": 3}, "mean_difference": 0.319, "mean_absolute_difference_as_percent_of_the_mean_size": 18.9, "mean_absolute_difference_in_changes_between_members_as_percent_of_their_mean_size": null}}}, {"quantity": "the mean surface stress, in N/m", "methods_and_checks": ["Single points, in VASP unless another code is named, on r²SCAN+rVV10 structures that the learned potential PET-MAD searched, at 0 K with static nuclei. One-shot HSE06 is HSE06's energy and levels on r²SCAN+rVV10's orbitals, without self-consistency. It hasn't been checked against measurements. A search with twice the effort, from another seed, found a lower form, by over 0.02 J/m², in 3 of 34 films with an ending or moved ions that keep their phase. The largest gain was 0.09 J/m², or 8% of their mean surface energy. The records give the forms so found, but a film with no such start may have missed as much."], "members": [{"member": "HfO2", "note": "Some of its molecules are on no cation, and its levels depend on how those are turned, so they aren't compared.", "r²SCAN+rVV10": -1.13}, {"member": "ZrO2", "r²SCAN+rVV10": -1.49}, {"member": "Hf0.5Zr0.5O2", "note": "Some of its molecules are on no cation, and its levels depend on how those are turned, so they aren't compared.", "r²SCAN+rVV10": -1.38}]}]}